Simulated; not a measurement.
{"formula": "CuAlGeS4", "space_group": "I-4", "property": "lattice thermal conductivity", "of": {"temperature_K": 600}, "method": {"name": "the phonons' Boltzmann equation with three-phonon, four-phonon and isotope scattering, and wave-like tunnelling between branches, on forces from r²SCAN", "program": "The DFT code, phono3py 4.13 and FourPhonon 1.3, with our own scripts for the force constants", "known_error": "In our test of r²SCAN near 300 K on 44 crystals that are bonded in three dimensions, it lay typically 13% above single crystals' measured values and 50% above polycrystals', and one in ten was off by a factor of 2."}, "notes": ["The crystal is taken as perfectly ordered, and any mixing of its elements on one kind of site, as in a solid solution, would usually lower the conductivity, and greatly if their masses differ widely.", "The conductivity is a mean over directions, for the perfect lattice as it is at 0 K, whether or not that survives to this temperature.", "The force constants were fitted to the forces in 206 randomly displaced supercells, with Born charges found by perturbation theory with r²SCAN.", "The strongest bonds set the cubic forces' share, which says little of a loosely held atom.", "The carriers' medians are weighted by the heat that each mode carries, and that of the free path needn't be the product of the other two. These medians follow whichever modes still carry the heat, so more scattering can raise them.", "Branches are counted from the lowest at each wavevector.", "The phonons' mesh has 1,694 wavevectors, and a listed mode's share of the heat is that of all its equivalent wavevectors together. The modes nearest Γ also stand for the longer waves that the mesh misses, so their shares, and those of the lowest frequencies, depend on the mesh. The four-phonon rates are sampled at random, so the lifetime and share of a mode that is scattered mostly that way can be far off.", "Tunnelling between branches is in the conductivity, and is left out of the shares of the heat and of the medians.", "Wavevectors q are in the reciprocal axes of the conventional cell.", "The remaining notes are on the crystal's structure and ground state.", "r²SCAN puts Cu's and Ag's filled d levels too high, so such a compound's gap is typically 0.6 to 1.1 eV too narrow, and can close."], "values": {"conductivity_W_per_m_K": 4.1, "conductivity_by_axis_W_per_m_K": {"a": 4.0, "b": 4.0, "c": 4.2}, "isotopically_pure_conductivity_W_per_m_K": 4.1, "conductivity_in_100_nm_grains_W_per_m_K": 2.4, "conductivity_by_axis_within_one_100_nm_grain_W_per_m_K": {"a": 2.5, "b": 2.5, "c": 2.4}, "frequency_below_which_heat_is_carried_in_100_nm_grains_cm-1": {"50%": 57, "90%": 90}, "percent_of_heat_by_the_lowest_three_branches_in_100_nm_grains": 91, "lattice_thermal_diffusivity_mm2_per_s": 2.1, "isochoric_heat_capacity_MJ_per_m3_K": 1.99, "heat_carriers": {"median_free_path_nm": 62, "median_speed_km_per_s": 2.9, "median_lifetime_ps": 19, "percent_of_heat_capacity_that_carries_half_the_heat": 0.55}, "frequency_below_which_heat_is_carried_cm-1": {"50%": 44, "90%": 78}, "percent_of_heat_by_frequency_cm-1": {"0 to 20": 9, "20 to 40": 35, "40 to 60": 27, "60 to 80": 20, "80 to 100": 4, "100 to 120": 1, "over 120": 4}, "percent_of_heat_by_branch": {"1": 40, "2": 31, "3": 24, "4": 0, "5": 0, "6": 1, "7 to 21": 4}, "modes_that_carry_the_most_heat": [{"branch": 3, "at": "q = (1/11, 0, 1/7)", "equivalent_wavevectors": 8, "frequency_cm-1": 40, "speed_km_per_s": 5.1, "lifetime_ps": 28, "percent_of_heat": 4.2}, {"branch": 3, "at": "q = (1/11, 0, 0)", "equivalent_wavevectors": 4, "frequency_cm-1": 27, "speed_km_per_s": 4.7, "lifetime_ps": 52, "percent_of_heat": 4.0}, {"branch": 1, "at": "q = (1/11, 0, 1/7)", "equivalent_wavevectors": 8, "frequency_cm-1": 19, "speed_km_per_s": 2.6, "lifetime_ps": 100, "percent_of_heat": 3.7}, {"branch": 3, "at": "q = (0, 0, 1/7)", "equivalent_wavevectors": 2, "frequency_cm-1": 23, "speed_km_per_s": 4.9, "lifetime_ps": 83, "percent_of_heat": 2.6}, {"branch": 2, "at": "q = (1/11, 0, 0)", "equivalent_wavevectors": 4, "frequency_cm-1": 21, "speed_km_per_s": 3.5, "lifetime_ps": 60, "percent_of_heat": 2.5}, {"branch": 2, "at": "q = (1/11, 0, 1/7)", "equivalent_wavevectors": 8, "frequency_cm-1": 28, "speed_km_per_s": 3.6, "lifetime_ps": 30, "percent_of_heat": 2.1}, {"branch": 2, "at": "q = (0, 0, 1/7)", "equivalent_wavevectors": 2, "frequency_cm-1": 16, "speed_km_per_s": 3.5, "lifetime_ps": 140, "percent_of_heat": 2.1}, {"branch": 1, "at": "q = (0, 0, 1/7)", "equivalent_wavevectors": 2, "frequency_cm-1": 16, "speed_km_per_s": 3.5, "lifetime_ps": 140, "percent_of_heat": 2.1}], "heat_capacity_weighted_anharmonic_linewidth_percent_of_frequency": 3.9, "cubic_forces_at_classical_thermal_displacements_percent_of_harmonic": 25, "four_phonon_percent_of_heat_carrying_phonons_scattering": 19, "tunnelling_percent_of_conductivity": 4}, "structure": {"cell": {"a": 5.255, "c": 10.185}, "sites": [["Cu", "2a", 0, 0, 0], ["Al", "2c", 0, 0.5, 0.25], ["Ge", "2b", 0, 0, 0.5], ["S", "8g", 0.2391, 0.2496, 0.6287]], "relaxed_in": "r²SCAN", "starting_structure": "a guess, made by putting other elements into another crystal's structure, and relaxing or resizing it with learned potentials"}, "ground_state": {"method": "r²SCAN", "program": "dft", "energy_above_hull_meV_per_atom": 3, "magnetic_order": "none"}, "notes_on_the_results": {"notes": ["The conductivity would be 25% higher without four-phonon scattering, and unchanged in the relaxation-time approximation.", "Our own correction for the longest sound waves, which phono3py's mesh samples poorly, gives 13% of the conductivity.", "The grains' walls are taken to scatter every phonon. The conductivity in grains includes 0.16 W/(m K) of tunnelling, which was calculated again with the walls' scattering added to the modes' widths. The values by axis within one grain include tunnelling.", "Tunnelling isn't calculated again for the mean values without four-phonon scattering and with one isotope of each element, but is held at 0.16 W/(m K).", "By the fitted force constants, the lowest optical mode at Γ is 104 cm⁻¹, moving the atoms mostly perpendicular to c, with 54% of its kinetic energy on Cu and 35% on S; and the lowest mode of the waves that double the cell, at q = (1/2, 0, 1/2), is 71 cm⁻¹, with 45% of its kinetic energy on Cu, 32% on S and 15% on Ge. A mode can be low because its atoms are heavy, so these shares needn't show which atom is held most loosely.", "A separate calculation of its harmonic spectrum, by frozen waves, found no imaginary mode at its own wavevectors."]}, "run_times": {"this_property": ["Drawing of randomly displaced supercells: 2 s on 4 vCPUs (Intel Xeon).", "r²SCAN single point, 68 runs (35 atoms): from 5 s (12 k-points) to 14 s (24 k-points) on 16 vCPUs (AMD EPYC), summing to 10 min.", "r²SCAN single point, 142 runs: from 11 s (21 atoms, 18 k-points) to 24 s (28 atoms, 18 k-points) on 4 vCPUs (AMD EPYC), summing to 38 min.", "r²SCAN DFPT permittivity and Born charges with their ground state (7 atoms, 5×5×5 k-mesh, 7×7×7 k-mesh for the density and further k-points of its own for the field's response): 16 s on 16 vCPUs (AMD EPYC).", "phono3py and FourPhonon, phonon Boltzmann transport with three-phonon scattering and randomly sampled four-phonon processes, after a fit of force constants to given forces (7 atoms, 1,694 three-phonon q-points): 4.3 min on 16 vCPUs (AMD EPYC).", "Together these used 6.6 vCPU-hours."]}}